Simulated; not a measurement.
{"material": "amorphous Si₅₅Mg₂₅Ta₁₁Ti₉ oxide", "family": "silicate, aluminate and oxynitride glasses", "design": {"Al": 0, "Mg": 25, "Sr": 0, "La": 0, "Y": 0, "Sc": 0, "Ta": 11, "Ti": 9, "nitrogen": 0}, "nominal_atomic_percent": {"Si": 19.61, "Mg": 8.91, "Ta": 3.92, "Ti": 3.21, "O": 64.35}, "method": "One small cell of this glass, which a learned potential quenched from the melt. r²SCAN in the DFT code relaxed the atoms without spin, in a cell whose volume the potential had set, and HSE06 was run on the result. A gap lies between a cell's highest filled and lowest empty levels at Γ, so tail and defect states count. The formation energy is from the elements' crystals and O₂ and N₂ molecules, with no correction. The quench is many orders of magnitude faster than any real melt's, and the glass has no hydrogen or pores, so a deposited film may be denser or lighter. This composition may crystallise or unmix when it is really melted.", "check_against_measurements": "None of these values has been checked against measurements.", "atoms_in_the_cell": {"Mg": 7, "O": 51, "Si": 15, "Ta": 4, "Ti": 2}, "shows_crystalline_order": false, "formation_energy_ev_per_atom": -2.925, "r2scan_gap_ev": 3.687, "hse06_gap_ev": 4.978, "relaxation": {"converged": true, "steps": 12, "energy_change_ev": -0.243, "largest_force_left_ev_per_angstrom": 0.016}, "structure_from_the_learned_potential": {"cubic_cell_side_angstrom": 10.346, "positions_angstrom": {"Mg": [[7.543, 6.919, 6.521], [8.964, 5.974, 3.97], [1.742, 2.43, 8.384], [0.836, 1.187, 0.598], [0.542, 10.056, 3.248], [0.481, 9.65, 6.273], [4.34, 5.934, 5.006]], "O": [[1.815, 0.774, 6.981], [1.322, 8.417, 4.935], [0.173, 1.438, 9.071], [2.698, 6.564, 3.468], [9.972, 1.197, 2.179], [7.968, 3.01, 1.913], [6.191, 3.996, 9.344], [5.073, 9.778, 8.763], [1.759, 4.242, 7.719], [7.888, 5.095, 5.476], [7.022, 9.048, 6.932], [5.389, 3.787, 1.612], [7.572, 9.737, 9.475], [6.924, 9.439, 3.847], [4.179, 10.041, 6.137], [5.683, 9.013, 0.865], [3.646, 5.555, 9.141], [9.299, 3.184, 7.328], [2.378, 0.718, 4.439], [5.327, 7.684, 5.268], [0.869, 6.948, 8.506], [3.829, 2.281, 6.095], [5.757, 7.217, 2.747], [2.863, 3.507, 2.537], [1.017, 7.74, 1.821], [4.861, 4.741, 6.651], [9.574, 8.945, 7.883], [6.461, 2.69, 5.882], [0.374, 5.846, 4.626], [8.38, 7.607, 4.852], [5.846, 6.465, 0.139], [9.493, 10.068, 4.799], [5.898, 6.931, 7.716], [9.56, 7.9, 10.329], [2.6, 6.222, 5.893], [1.875, 2.847, 0.151], [4.672, 1.689, 2.976], [8.592, 6.546, 8.115], [4.776, 4.007, 4.254], [8.262, 2.516, 9.705], [9.021, 6.271, 2.08], [4.328, 9.266, 3.392], [3.394, 7.787, 7.71], [2.049, 0.129, 1.783], [5.958, 1.193, 0.242], [1.935, 5.421, 1.087], [0.252, 3.681, 2.093], [9.137, 2.859, 4.191], [8.401, 0.897, 7.525], [9.232, 8.849, 2.568], [3.613, 7.432, 1.189]], "Si": [[8.08, 9.708, 7.929], [9.148, 2.006, 8.488], [3.046, 0.849, 5.945], [2.32, 6.778, 1.871], [5.637, 8.444, 3.844], [9.422, 2.648, 2.561], [4.964, 3.382, 5.827], [9.724, 7.583, 1.568], [4.439, 3.272, 2.798], [8.496, 9.006, 4.086], [9.691, 7.463, 8.762], [1.732, 3.848, 1.401], [5.237, 7.485, 1.203], [6.057, 10.01, 10.022], [1.584, 6.84, 4.726]], "Ta": [[8.24, 3.346, 5.765], [4.94, 8.641, 7.206], [6.72, 2.9, 0.451], [2.337, 5.967, 7.837]], "Ti": [[3.404, 0.365, 2.926], [5.43, 5.609, 8.904]]}}, "structure_relaxed_by_dft": {"cubic_cell_side_angstrom": 10.346, "positions_angstrom": {"Mg": [[7.606, 6.948, 6.574], [8.947, 5.964, 3.928], [1.733, 2.425, 8.434], [0.814, 1.174, 0.613], [0.489, 10.107, 3.272], [0.494, 9.64, 6.285], [4.282, 5.961, 4.973]], "O": [[1.843, 0.806, 7.017], [1.278, 8.372, 4.976], [0.165, 1.449, 9.081], [2.736, 6.566, 3.494], [9.926, 1.223, 2.166], [7.974, 3.093, 1.843], [6.248, 4.033, 9.316], [5.088, 9.729, 8.768], [1.768, 4.229, 7.799], [7.911, 5.069, 5.501], [7.076, 9.001, 6.952], [5.308, 3.71, 1.547], [7.589, 9.772, 9.472], [6.932, 9.449, 3.865], [4.215, 10.11, 6.142], [5.701, 9.064, 0.896], [3.716, 5.611, 9.113], [9.253, 3.179, 7.324], [2.33, 0.686, 4.476], [5.314, 7.692, 5.273], [0.92, 6.934, 8.505], [3.799, 2.325, 6.05], [5.776, 7.244, 2.764], [2.809, 3.462, 2.578], [1.025, 7.689, 1.877], [4.805, 4.768, 6.585], [9.618, 8.934, 7.91], [6.443, 2.717, 5.853], [0.366, 5.809, 4.503], [8.383, 7.579, 4.855], [5.898, 6.527, 0.193], [9.487, 10.063, 4.822], [5.907, 6.925, 7.72], [9.618, 7.907, 0.003], [2.527, 6.165, 5.901], [1.884, 2.814, 0.176], [4.629, 1.66, 3.002], [8.632, 6.539, 8.168], [4.779, 4.025, 4.189], [8.192, 2.372, 9.66], [8.98, 6.276, 2.052], [4.304, 9.23, 3.392], [3.419, 7.817, 7.616], [2.018, 0.135, 1.84], [5.906, 1.218, 0.193], [1.99, 5.402, 1.1], [0.234, 3.708, 2.066], [9.103, 2.868, 4.153], [8.462, 0.855, 7.459], [9.265, 8.838, 2.605], [3.624, 7.448, 1.189]], "Si": [[8.124, 9.686, 7.935], [9.14, 1.971, 8.452], [3.05, 0.875, 5.955], [2.347, 6.765, 1.898], [5.643, 8.464, 3.865], [9.401, 2.691, 2.518], [4.946, 3.42, 5.762], [9.735, 7.568, 1.597], [4.392, 3.237, 2.774], [8.498, 8.992, 4.11], [9.739, 7.453, 8.792], [1.726, 3.837, 1.411], [5.243, 7.54, 1.241], [6.072, 10.026, 10.008], [1.548, 6.809, 4.717]], "Ta": [[8.221, 3.324, 5.742], [4.953, 8.652, 7.172], [6.707, 2.919, 0.401], [2.364, 5.932, 7.823]], "Ti": [[3.368, 0.342, 2.975], [5.496, 5.693, 8.975]]}}, "run_times": ["a learned potential's quench at 7 K/ps in LAMMPS, 4 melts to a run, 4 runs (399 to 401 atoms): 4,118 to 4,153 s each on 4 vCPUs (AMD EPYC).", "a learned potential's quench of 6 small cells in LAMMPS (82 atoms): 188 s on 4 vCPUs (AMD EPYC).", "r²SCAN relaxation, 6 runs (78 to 82 atoms): 40 to 321 s each on 16 vCPUs (AMD EPYC, Intel Xeon).", "r²SCAN single point, 6 runs (78 to 82 atoms): 5 to 63 s each on 16 vCPUs (AMD EPYC, Intel Xeon).", "HSE06 single point, 6 runs (78 to 82 atoms): 12 to 20 s each on 16 vCPUs (AMD EPYC)."]}